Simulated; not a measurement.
{"material": "P6₃mc InN(11-20) on P4/nmm SrHBr(001)", "family": "junctions of semiconductors and insulators", "design": {"substrate": "SrHBr", "film": "InN", "fit": 1}, "method": "One abrupt interface between two stoichiometric slabs in vacuum, at 0 K, with the film strained to the substrate. Each crystal was relaxed beforehand in r²SCAN+rVV10 in VASP. The learned potential PET-MAD ranked its faces and endings, and with D3 chose the arrangement, and but for a ferromagnet set the film's thinning and inner displacements and each slab's far face, which DFT holds as they are. r²SCAN+rVV10 in our DFT code (PAW, 480 eV, dipole correction) relaxed up to 6 Å on each side of the interface, and the same atoms of each slab alone, for up to three pairs of endings. The values are those of the pair with the highest work of separation less what its two cuts cost in the potential. Band edges are those of the unstrained bulk crystals in HSE06, plus any spin–orbit shift from r²SCAN in VASP, lined up by the atoms' potentials in each slab's middle, and followed to the interface along any field there.", "check_against_measurements": {"summary": "The valence offsets were compared with published measurements on 103 pairs, whatever face was measured, and the conduction offsets on 40, many of them derived from measured gaps. They were 0.91 and 0.93 eV off (root mean square). Half of the valence offsets were within 0.38 eV, but 19 missed by over 1 eV, and the worst by 3.9 eV. Sorted afterwards, those with a face that is said to be made neutral by a partly filled plane, or with a warning of a field, did no better than predicting no change, and those with a gap of over 6 eV were about 1.2 eV off. The work and the dipole are unchecked. About a fifth of the library was added after this comparison: most of its magnets, ordered alloys and semimetals, every crystal of over 24 atoms, and those with Pr, Nd or a noble gas.", "properties": {"valence offset": {"bar": "missed, with a mean error in a change of 0.92 eV, against a bar of 0.35 and 1.76 for predicting no change", "least_change_taken_as_resolved": "0.95 eV"}, "conduction offset": {"bar": "missed, with a mean error in a change of 0.70 eV, against a bar of 0.35 and 1.42 for predicting no change", "least_change_taken_as_resolved": "0.95 eV"}}}, "warnings": ["Nothing tests whether the two crystals would react, or whether this interface could be grown. Other faces, endings or oxygen contents can give very different values."], "caution": "Some of these results are doubtful; see the notes after them.", "substrate": {"formula": "SrHBr", "space_group": "P4/nmm", "lattice_lengths_A": [4.213, 4.213, 7.243], "face": "(001)", "cells_in_the_ending": 1, "outer_planes_before_relaxing": "Br, Sr at 1.2 Å, H₂ at 2.5 Å", "hse06_gap_eV": 4.78, "spin_orbit_coupling_included": true, "bare_ionisation_energy_eV": 6.96, "bare_electron_affinity_eV": 2.19}, "film": {"formula": "InN", "space_group": "P6_3mc", "lattice_lengths_A": [3.54, 3.54, 5.723], "face": "(11-20)", "cells_in_the_ending": 1, "outer_planes_before_relaxing": "In₂N₂, In₂N₂ at 1.8 Å", "hse06_gap_eV": 0.68, "spin_orbit_coupling_included": true, "bare_ionisation_energy_eV": 5.97, "bare_electron_affinity_eV": 5.29}, "fit": "1 cell of InN(11-20) on 2 of SrHBr(001), with [1-100] along [110], in 35.5 Å² and 88 atoms; the film is strained by +4.1% and −2.8% in the plane and −0.1% along its normal", "values": {"valence_offset_eV": 0.63, "conduction_offset_eV": -3.46, "work_of_separation_J_per_m2": 0.82, "shortest_distance_across_A": 2.71, "interface_dipole_eV": -0.36, "alignment": "straddling (type I), with the lower conduction edge in InN and the higher valence edge in InN"}, "standard_errors": {}, "definitions": {"valence_offset_eV": "The film's valence edge less the substrate's.", "conduction_offset_eV": "The film's conduction edge less the substrate's.", "work_of_separation_J_per_m2": "The energy to part the interface into two relaxed slabs, with the film still strained.", "shortest_distance_across_A": "The shortest distance between an atom of the substrate and one of the film.", "interface_dipole_eV": "How far joining raises the film's levels against the substrate's, from where a common vacuum level puts them."}, "search": ["the learned potential PET-MAD, with D3's dispersion, relaxed 32 placings, and has a work of separation of 0.84 J/m² for this one", "SrHBr ends, before relaxing and in one cell of its face, in Br, Sr at 1.2 Å, H₂ at 2.5 Å", "InN ends, before relaxing and in one cell of its face, in In₂N₂, In₂N₂ at 1.8 Å"], "other_endings": [], "bonding": "shortest distance across 2.71 Å (In–Br, the film's atom first); contacts within 1.17 times their covalent radii and 0.7 Å of both atoms' shortest: In–Br 5.6 per nm² at 2.71 Å, N–Sr 5.6 per nm² at 2.94 Å", "structure": {"cell_A": [[4.213, 4.213, 0.0], [-4.213, 4.213, 0.0], [0.0, 0.0, 56.0]], "symbols": "Br Sr H H Sr Br Br Sr H H Sr Br Br Sr H H Sr Br Br Sr H H Sr Br Br Sr H H Sr Br Br Sr H H Sr Br In In N N In In N N In In N N In In N N In In N N In In N N In In N N In In N N In In N N In In N N In In N N In In N N In In N N", "substrate_atoms": 36, "positions_from_the_learned_potential_A": [[-2.11, 4.22, 6.67], [0.0, 2.11, 7.95], [0.0, 0.0, 9.28], [2.1, 2.11, 9.28], [-2.11, 4.22, 10.63], [0.0, 2.11, 11.81], [-2.11, 4.21, 14.01], [0.0, 2.11, 15.17], [0.0, 0.0, 16.53], [2.11, 2.11, 16.53], [-2.11, 4.21, 17.89], [0.0, 2.11, 19.05], [-2.11, 4.21, 21.25], [0.01, 2.12, 22.47], [-4.21, 4.21, 23.8], [2.1, 2.1, 23.75], [-2.16, 4.16, 25.2], [0.16, 2.21, 26.03], [2.11, 4.22, 6.67], [0.0, 6.32, 7.95], [0.0, 4.22, 9.28], [2.1, 6.32, 9.28], [2.1, 4.22, 10.63], [0.0, 6.32, 11.81], [2.11, 4.21, 14.01], [0.0, 6.32, 15.17], [0.0, 4.21, 16.53], [2.11, 6.32, 16.53], [2.11, 4.21, 17.89], [0.0, 6.32, 19.05], [2.11, 4.21, 21.25], [-0.01, 6.31, 22.47], [0.0, 4.22, 23.75], [2.1, 6.32, 23.8], [2.16, 4.27, 25.21], [-0.1, 6.16, 26.04], [-1.17, 2.29, 49.09], [-0.18, 7.49, 49.09], [-2.42, 3.9, 49.33], [2.42, 4.53, 49.33], [1.17, 4.41, 47.59], [-2.3, 5.15, 47.59], [-0.33, 6.0, 47.55], [0.32, 2.45, 47.55], [-0.92, 2.32, 45.76], [-0.21, 7.24, 45.76], [-2.45, 3.9, 45.79], [2.42, 4.56, 45.79], [1.2, 4.43, 44.02], [-2.32, 5.12, 44.02], [-0.35, 5.99, 44.02], [0.33, 2.46, 44.02], [-0.91, 2.33, 42.25], [-0.22, 7.23, 42.25], [-2.45, 3.88, 42.25], [2.44, 4.56, 42.25], [1.2, 4.43, 40.48], [-2.32, 5.12, 40.48], [-0.35, 5.99, 40.48], [0.33, 2.46, 40.48], [-0.91, 2.33, 38.71], [-0.22, 7.23, 38.71], [-2.45, 3.88, 38.71], [2.44, 4.56, 38.71], [1.2, 4.43, 36.94], [-2.32, 5.12, 36.94], [-0.35, 5.99, 36.94], [0.33, 2.46, 36.94], [-0.91, 2.33, 35.17], [-0.22, 7.23, 35.17], [-2.45, 3.88, 35.17], [2.44, 4.56, 35.17], [1.2, 4.43, 33.41], [-2.32, 5.12, 33.4], [-0.35, 5.99, 33.4], [0.33, 2.46, 33.41], [-0.94, 2.33, 31.69], [-0.22, 7.26, 31.69], [-2.45, 3.92, 31.6], [2.41, 4.56, 31.6], [1.14, 4.41, 29.82], [-2.3, 5.18, 29.82], [-0.33, 6.03, 29.89], [0.29, 2.44, 29.9], [-1.21, 2.31, 28.41], [-0.19, 7.54, 28.41], [-2.43, 3.97, 28.02], [2.35, 4.54, 28.02]], "relaxed_positions_A": [[-2.11, 4.22, 6.67], [0.0, 2.11, 7.95], [0.0, 0.0, 9.28], [2.1, 2.11, 9.28], [-2.11, 4.22, 10.63], [0.0, 2.11, 11.81], [-2.11, 4.21, 14.01], [0.0, 2.11, 15.17], [0.0, 0.0, 16.53], [2.11, 2.11, 16.53], [-2.11, 4.21, 17.89], [0.0, 2.11, 19.05], [-2.11, 4.21, 21.25], [0.01, 2.12, 22.41], [-4.21, 4.21, 23.78], [2.1, 2.1, 23.76], [-2.14, 4.17, 25.17], [0.14, 2.19, 26.07], [2.11, 4.22, 6.67], [0.0, 6.32, 7.95], [0.0, 4.22, 9.28], [2.1, 6.32, 9.28], [2.1, 4.22, 10.63], [0.0, 6.32, 11.81], [2.11, 4.21, 14.01], [0.0, 6.32, 15.17], [0.0, 4.21, 16.53], [2.11, 6.32, 16.53], [2.11, 4.21, 17.89], [0.0, 6.32, 19.05], [2.11, 4.21, 21.25], [-0.01, 6.31, 22.41], [0.0, 4.22, 23.76], [2.11, 6.32, 23.78], [2.15, 4.25, 25.17], [-0.08, 6.18, 26.07], [-1.18, 2.3, 49.15], [-0.19, 7.5, 49.15], [-2.43, 3.91, 49.39], [2.41, 4.54, 49.39], [1.17, 4.41, 47.65], [-2.31, 5.16, 47.65], [-0.34, 6.01, 47.61], [0.31, 2.45, 47.61], [-0.93, 2.33, 45.82], [-0.22, 7.25, 45.81], [-2.46, 3.91, 45.85], [2.42, 4.57, 45.85], [1.19, 4.44, 44.08], [-2.33, 5.13, 44.08], [-0.35, 6.0, 44.08], [0.33, 2.46, 44.08], [-0.92, 2.33, 42.31], [-0.22, 7.24, 42.31], [-2.46, 3.89, 42.31], [2.43, 4.57, 42.31], [1.19, 4.44, 40.54], [-2.33, 5.13, 40.54], [-0.35, 6.0, 40.54], [0.33, 2.46, 40.54], [-0.92, 2.33, 38.77], [-0.22, 7.24, 38.77], [-2.46, 3.89, 38.77], [2.43, 4.57, 38.77], [1.19, 4.44, 37.0], [-2.33, 5.13, 37.0], [-0.35, 6.0, 37.0], [0.33, 2.46, 37.0], [-0.92, 2.33, 35.23], [-0.22, 7.24, 35.23], [-2.46, 3.89, 35.23], [2.43, 4.57, 35.23], [1.19, 4.44, 33.46], [-2.33, 5.13, 33.46], [-0.35, 6.0, 33.46], [0.33, 2.46, 33.46], [-0.94, 2.33, 31.73], [-0.22, 7.26, 31.73], [-2.45, 3.92, 31.67], [2.4, 4.56, 31.67], [1.14, 4.41, 29.87], [-2.3, 5.18, 29.87], [-0.33, 6.02, 29.96], [0.3, 2.44, 29.96], [-1.19, 2.3, 28.43], [-0.2, 7.51, 28.43], [-2.43, 3.97, 28.08], [2.35, 4.53, 28.08]], "largest_force_eV_per_A": 0.049}, "notes_on_the_results": {"warnings": ["r²SCAN all but closes InN's gap, so its edges are less sure."]}, "run_times": ["structure search with the learned potential PET-MAD and D3 (88 atoms): 131 s on 16 vCPUs (AMD EPYC).", "r²SCAN+rVV10 potentials and edges of a bulk crystal in our DFT code, 2 runs (4 to 6 atoms): 4 s each on 16 vCPUs (AMD EPYC).", "HSE06 band edges of a bulk crystal in our DFT code, 2 runs (4 to 6 atoms): 6 to 7 s each on 16 vCPUs (AMD EPYC).", "r²SCAN+rVV10 relaxation of a slab in our DFT code, 3 runs (36 to 88 atoms): 52 to 652 s each on 16 vCPUs (AMD EPYC, Intel Xeon).", "r²SCAN+rVV10 single point of a slab in our DFT code, 3 runs (36 to 88 atoms): 20 to 52 s each on 16 vCPUs (AMD EPYC, Intel Xeon)."]}